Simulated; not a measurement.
{"series": "Single impacts of Ar at 56 eV on graphite(0001), along the normal", "what_changes": "the aim", "about": "These values are gathered from the members' own records, and the series may have further members that aren't given here. A pair of members is compared in the methods that have both. The methods disagree on it if two put it in opposite orders, each by more than any stated margin, and it's otherwise too close to tell if one is within that margin. Signs are counted likewise. A percentage is null where the mean size is within the margin. Agreement between methods doesn't show that they're right.", "quantities": [{"quantity": "the share of its energy that the projectile takes away, in %", "methods_and_checks": ["Each value is from one trajectory of a neutral atom into a slab at rest, by Born–Oppenheimer dynamics in VASP in the functional that is named. In r²SCAN this method passed our check against measured scattering and trapping of noble gases on graphite, which doesn't test damage or sputtering. The periodic cells are small, which can change what leaves and the damage. Such cells were tested against much larger ones with Ar, on a learned potential. Where either cell lost an atom off its top, both lost as many in about 70%. The counts of broken bonds differed by 28% of their mean. Bonds are judged by distance."], "members": [{"member": "a point 0.1 Å from the highest C atom", "note": "In r²SCAN: The Ar is reflected, and keeps 5.62 eV (10.0% of its energy). Nothing else leaves within 416 fs. No bond is left broken or new. Its own record lists a doubt."}, {"member": "a point 0.1 Å from the middle of the widest gap between the top atoms", "note": "Nothing else leaves within 702 fs. No bond is left broken or new. Its own record lists a doubt."}, {"member": "point 1 of an evenly scattered sequence", "note": "In r²SCAN: The Ar passes the top sheet, and is trapped between sheets. Nothing leaves within 702 fs. At the end, and unrelaxed, bonds that are over 1.5 times their length: none. Atoms of the top sheet that lie over 2 Å beneath it: none. No relaxed damage is given, since in so small a cell a trapped atom can lift the whole sheet. Its own record lists a doubt.", "r²SCAN": 0.0}, {"member": "point 2 of an evenly scattered sequence", "note": "Nothing else leaves within 702 fs. Its own record lists a doubt."}]}, {"quantity": "the projectile's greatest depth beneath the host's highest atom, in Å", "methods_and_checks": ["Each value is from one trajectory of a neutral atom into a slab at rest, by Born–Oppenheimer dynamics in VASP in the functional that is named. In r²SCAN this method passed our check against measured scattering and trapping of noble gases on graphite, which doesn't test damage or sputtering."], "members": [{"member": "a point 0.1 Å from the highest C atom", "note": "Its own record lists a doubt.", "r²SCAN": 0.35}, {"member": "a point 0.1 Å from the middle of the widest gap between the top atoms", "note": "Its own record lists a doubt.", "r²SCAN": 0.25}, {"member": "point 1 of an evenly scattered sequence", "note": "Its own record lists a doubt.", "r²SCAN": 2.93}, {"member": "point 2 of an evenly scattered sequence", "note": "Its own record lists a doubt.", "r²SCAN": 0.67}]}, {"quantity": "the greatest kinetic energy of any of the slab's atoms, in eV", "methods_and_checks": ["Each value is from one trajectory of a neutral atom into a slab at rest, by Born–Oppenheimer dynamics in VASP in the functional that is named. In r²SCAN this method passed our check against measured scattering and trapping of noble gases on graphite, which doesn't test damage or sputtering."], "members": [{"member": "a point 0.1 Å from the highest C atom", "note": "Its own record lists a doubt.", "r²SCAN": 20.52}, {"member": "a point 0.1 Å from the middle of the widest gap between the top atoms", "note": "Its own record lists a doubt.", "r²SCAN": 6.98}, {"member": "point 1 of an evenly scattered sequence", "note": "Its own record lists a doubt.", "r²SCAN": 8.98}, {"member": "point 2 of an evenly scattered sequence", "note": "Its own record lists a doubt.", "r²SCAN": 20.62}]}, {"quantity": "the potential energy at the step with the greatest force on the projectile, in eV", "methods_and_checks": ["Single points in VASP on structures from one r²SCAN trajectory for each member, counted from the slab at rest and the projectile far away. All the methods share those structures, and what an impact leaves is partly chance, so their agreement doesn't make a jump between members a trend. No such energy has been checked against a measurement."], "members": [{"member": "a point 0.1 Å from the highest C atom", "note": "Its own record lists a doubt.", "r²SCAN": 24.08, "r²SCAN+rVV10": 23.89, "PBEsol": 22.82, "RPBE": 24.43}, {"member": "a point 0.1 Å from the middle of the widest gap between the top atoms", "note": "Its own record lists a doubt.", "r²SCAN": 23.05, "r²SCAN+rVV10": 22.85, "PBEsol": 21.45, "RPBE": 23.02}, {"member": "point 1 of an evenly scattered sequence", "note": "Its own record lists a doubt.", "r²SCAN": 24.68, "r²SCAN+rVV10": 24.47, "PBEsol": 23.29, "RPBE": 24.96}, {"member": "point 2 of an evenly scattered sequence", "note": "Its own record lists a doubt.", "r²SCAN": 24.07, "r²SCAN+rVV10": 23.88, "PBEsol": 22.81, "RPBE": 24.41}], "agreement": {"margin": 0.2, "all methods": {"on_each_member's_sign": {"agree": 4, "disagree": 0}, "on_each_pair's_order": {"agree": 5, "disagree": 0, "too_close_to_tell": 1}}, "r²SCAN+rVV10 against r²SCAN": {"on_each_member's_sign": {"agree": 4, "disagree": 0}, "on_each_pair's_order": {"agree": 5, "disagree": 0, "too_close_to_tell": 1}, "mean_difference": -0.197, "mean_absolute_difference_as_percent_of_the_mean_size": 0.8, "mean_absolute_difference_in_changes_between_members_as_percent_of_their_mean_size": 1.4}, "PBEsol against r²SCAN": {"on_each_member's_sign": {"agree": 4, "disagree": 0}, "on_each_pair's_order": {"agree": 5, "disagree": 0, "too_close_to_tell": 1}, "mean_difference": -1.38, "mean_absolute_difference_as_percent_of_the_mean_size": 5.7, "mean_absolute_difference_in_changes_between_members_as_percent_of_their_mean_size": 23.5}, "RPBE against r²SCAN": {"on_each_member's_sign": {"agree": 4, "disagree": 0}, "on_each_pair's_order": {"agree": 5, "disagree": 0, "too_close_to_tell": 1}, "mean_difference": 0.235, "mean_absolute_difference_as_percent_of_the_mean_size": 1.0, "mean_absolute_difference_in_changes_between_members_as_percent_of_their_mean_size": 24.5}}}]}